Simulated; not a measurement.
{"solid": "V6C5", "about": "A crystal that was calculated as a possible film or rival in conductors' atomic layer deposition. It may be unstable, or no solid at these temperatures. It was relaxed from a database's structure, with no shaking. No other forms were searched, so this needn't be the lowest or the usual one.", "method": "Plane-wave PAW DFT, with no Hubbard U or spin–orbit coupling. rev-vdW-DF2 made the structures, and the other functionals are single points on those. Each energy had a search for lower electronic states, and is extrapolated to no smearing. optB88-vdW is close kin to rev-vdW-DF2, so their agreement shows little, and RPBE has no dispersion, which leaves layered and molecular crystals strained or unbound. Every functional's thermal terms come from rev-vdW-DF2's harmonic phonons (by phonopy), at a fixed volume, with no electronic, magnetic or configurational entropy. Melting, sublimation and other changes of phase are ignored.", "lab_check": "This sort of solid hasn't been checked against measurements here.", "formation_in_eV_an_atom": {"from": "solid V and graphite", "static_energy": {"rev-vdW-DF2": -0.628, "r²SCAN+rVV10": -0.684, "optB88-vdW": -0.613, "RPBE": -0.55}, "agreement_on_that": "The methods agree on the sign, and range over 0.13 eV an atom, or 22% of their mean.", "enthalpy_at_298_K": {"rev-vdW-DF2": -0.646, "r²SCAN+rVV10": -0.702, "optB88-vdW": -0.631, "RPBE": -0.568}, "free_energy_at_200_°C": {"rev-vdW-DF2": -0.615, "r²SCAN+rVV10": -0.67, "optB88-vdW": -0.6, "RPBE": -0.536}, "free_energy_at_300_°C": {"rev-vdW-DF2": -0.608, "r²SCAN+rVV10": -0.664, "optB88-vdW": -0.594, "RPBE": -0.53}, "free_energy_at_400_°C": {"rev-vdW-DF2": -0.602, "r²SCAN+rVV10": -0.658, "optB88-vdW": -0.588, "RPBE": -0.524}}, "in_rev-vdW-DF2": {"space_group": "P3_112 (151)", "volume_in_Å³_an_atom": 9.67, "shortest_distances_in_Å": {"C–C": 2.884, "C–V": 1.917, "V–V": 2.808}, "structure": {"cell": {"a_Å": 5.077, "b_Å": 5.077, "c_Å": 14.296, "alpha": 90.0, "beta": 90.0, "gamma": 120.0}, "fractional_positions": "V 0.4447 0.8637 0.4149; V 0.4190 0.5553 0.0815; V 0.1363 0.5810 0.7482; V 0.4190 0.8637 0.9185; V 0.4447 0.5810 0.5851; V 0.1363 0.5553 0.2518; V 0.7772 0.8621 0.7489; V 0.1379 0.9152 0.0822; V 0.0848 0.2228 0.4155; V 0.1379 0.2228 0.9178; V 0.0848 0.8621 0.5845; V 0.7772 0.9152 0.2511; V 0.8011 0.2217 0.5900; V 0.7783 0.5794 0.9233; V 0.4206 0.1989 0.2566; V 0.7783 0.1989 0.0767; V 0.4206 0.2217 0.7434; V 0.8011 0.5794 0.4100; C 0.1069 0.5534 0.0000; C 0.4466 0.8931 0.6667; C 0.4466 0.5534 0.3333; C 0.7786 0.8893 0.0000; C 0.1107 0.2214 0.6667; C 0.1107 0.8893 0.3333; C 0.4509 0.2254 0.0000; C 0.7746 0.5491 0.6667; C 0.7746 0.2254 0.3333; C 0.1075 0.5537 0.5000; C 0.4463 0.8925 0.1667; C 0.4463 0.5537 0.8333; C 0.7753 0.8877 0.5000; C 0.1123 0.2247 0.1667; C 0.1123 0.8877 0.8333"}, "phonons": {"atoms_in_the_supercell": 99, "highest_in_cm⁻¹_with_no_LO–TO_splitting": 807, "zero_point_energy_in_eV_an_atom": 0.084, "entropy_at_298_K_in_J/K_a_mole_of_formula_units": 144.5}}, "run_times": ["rev-vdW-DF2 relaxation of a crystal (33 atoms): 20 s on 16 vCPUs (AMD EPYC).", "rev-vdW-DF2 single point, with a search for lower electronic states (33 atoms): 73 s on 16 vCPUs (Intel Xeon).", "r²SCAN+rVV10 single point, with a search for lower electronic states (33 atoms): 113 s on 16 vCPUs (Intel Xeon).", "optB88-vdW single point, with a search for lower electronic states (33 atoms): 53 s on 16 vCPUs (AMD EPYC).", "RPBE single point, with a search for lower electronic states (33 atoms): 55 s on 16 vCPUs (Intel Xeon).", "rev-vdW-DF2 forces for phonopy's finite displacements, in the DFT code (99 atoms): 1,251 s on 16 vCPUs (AMD EPYC)."]}